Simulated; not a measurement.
{"formula": "Y6Ir5Ag", "space_group": "Immm", "property": "Bader charges", "method": {"name": "r²SCAN, with Bader's analysis of the density", "program": "our DFT code", "known_error": "In our tests on over 100 crystals, our DFT code's and VASP's mean charges of an element differed by 0.01 e in the median, and by about 0.3 e at most, in perchlorates, where our DFT code's match a calculation with all the electrons."}, "notes": ["Sites are numbered by element in the order of the structure's list, and are given only where an element's atoms differ by 0.05 e or more.", "A Bader charge is not an oxidation state: in a salt it's usually smaller, and in an alloy it also counts how the atoms share the space.", "Our own script averages the atoms' charges, and gives any maximum of the density on a bond between two like atoms of a non-metal or metalloid to those atoms.", "Electrons between the atoms, as in an electride, count as an atom's unless the density has a maximum there.", "The values leave out spin–orbit coupling."], "values": {"mean_charges_e": {"Y": 1.68, "Ir": -1.83, "Ag": -0.91}, "charges_of_unlike_sites_e": {"Ir1": -1.89, "Ir2": -1.77, "Ir3": -1.87}, "mean_basin_volumes_Å3": {"Y": 14.1, "Ir": 27.5, "Ag": 23.0}}, "structure": {"cell": {"a": 4.91, "b": 6.768, "c": 14.753}, "sites": [["Y", "4g", 0, 0.2426, 0], ["Y", "8l", 0, 0.2533, 0.3298], ["Ir", "2b", 0, 0.5, 0.5], ["Ir", "4i", 0, 0, 0.1663], ["Ir", "4j", 0.5, 0, 0.3357], ["Ag", "2c", 0.5, 0.5, 0]], "relaxed_in": "r²SCAN", "starting_structure": "a guess, made by putting other elements into another crystal's structure, and relaxing or resizing it with learned potentials"}, "ground_state": {"method": "r²SCAN", "program": "our DFT code", "energy_above_hull_meV_per_atom": 7, "magnetic_order": "none"}, "run_times": {"this_property": ["Our DFT code, r²SCAN single point with Bader charges (12 atoms, 432 k-points): 15 s on 16 vCPUs (AMD EPYC)."]}}